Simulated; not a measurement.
{"property": "ideal tensile strength", "host": "SiC", "host_structure": "zinc-blende", "load": "tension along [1 0 0]", "series": ["Ideal strengths of zinc-blende SiC", "The ideal strength of zinc-blende crystals in tension along [1 0 0]"], "definition": "The crystal is stretched along [1 0 0], which is z, with its atoms and the other five stresses relaxed. The x axis is along [0 1 0]. The ideal strength is the first peak of the true stress against the engineering strain, along a path that keeps the cell's periodicity and the symmetry that the load leaves. It is an upper bound for a crystal with no defects, and real ones usually fail far below it.", "method": "r²SCAN, PBEsol and RPBE each relaxed the crystal and followed its own path, in VASP 6.6.1 (a patched build), in a cell of 2 atoms with 13,824 k-points and Gaussian smearing of 0.1 eV. All values are from plane waves to 600 eV and the PAW datasets Si and C_GW_new. Stresses were corrected for the basis's Pulay stress. An optimiser of ours relaxed whatever the load's symmetry leaves free, until what was left should change the stress by about 1% or 0.02 GPa, though a point, even the peak, can be some 6% high where the crystal is about to give way. The highest point was then nudged, within that symmetry, and relaxed again more tightly. A fall of under 2% or 0.03 GPa isn't counted as a peak. The peak is the highest calculated point, so its strain can be off by half a step, and its stress can be about 2% low. HSE06 is a single point at r²SCAN's peak, on 343 k-points. Its stress is the slope of its energy along that path, with r²SCAN's change to the finer mesh added, so it only estimates its own peak. The runs had no spin, and at the highest stress a start from parallel moments found no lower state. r²SCAN's path was tested near its highest stress, and further back if it was unstable there. The test took the phonons by finite displacements (Phonopy), at the 16 wavevectors of a supercell of 32 atoms with 108 k-points, and long waves in every direction from the elastic constants under that stress. It misses instabilities at other wavevectors, and any that has healed by that strain. Wavevectors are in the conventional cell's reciprocal vectors. Gaps are those on the k-mesh. There is no spin–orbit coupling, zero-point motion or temperature.", "known_errors": "On the cases calculated so far, the main method missed its check against published measurements, most of them taken from abstracts or at second hand: the limit in tension should be at least the strength of the best whiskers, nanowires and sheets, and was 2.4 times that at the median of 31 axes. But it was over 10% below in 5, mostly fcc metals along [1 1 0], whose measurements are themselves doubtful. Over all, the order was right in 84% of the pairs whose measurements differ by over 30%. In a sample of cases, a finer k-mesh with less smearing moved most peaks by under 1%, but several metals' by up to 7%. Where a curve pauses, the mesh can also decide whether that pause counts as the first peak, and so change the value severalfold. Single points in a second code, our DFT code, on the same structures gave most peak stresses within 2%, and all over 1 GPa within 6%. Where PBEsol's peak was estimated in the same way as HSE06's, as a test, it missed that functional's own by 1% at the median, but by over 10% in a few cases.", "peak_stress_GPa": {"r2SCAN": 98.4, "PBEsol": 92.2, "RPBE": 86.1, "HSE06": 106.6}, "agreement": "The methods span 20.5 GPa, or 21% of their mean size.", "strain_at_the_peak_percent": {"r2SCAN": 35.0, "PBEsol": 32.5, "RPBE": 32.5}, "how_the_path_ends": {"r2SCAN, PBEsol and RPBE": "The stress passes through a smooth peak."}, "earlier_instability": "In r²SCAN no tested phonon or long wave is clearly unstable at a strain of 30.0%, where the stress is 97% of its highest.", "peak_stress_over_modulus_under_this_load_r2SCAN": 0.282, "unstrained_crystal": {"space_group": "F-43m (216)", "conventional_cell_to_which_the_indices_refer": {"r2SCAN": {"a_ang": 4.355}, "PBEsol": {"a_ang": 4.359}, "RPBE": {"a_ang": 4.399}}, "modulus_under_this_load_from_the_elastic_constants_r2SCAN_GPa": 350, "the_same_from_a_parabola_through_the_path's_first_three_points_r2SCAN_GPa": 350, "structure_r2SCAN": {"cell_ang": [[2.177, 2.177, 0.0], [0.0, 2.177, 2.177], [2.177, 0.0, 2.177]], "atoms_ang": ["Si 0.000 0.000 0.000", "C 1.089 1.089 1.089"]}}, "path_r2SCAN": {"columns": ["strain_percent", "stress_GPa", "energy_meV_per_atom", "volume_change_percent", "strain_along_x_percent", "strain_along_y_percent", "the_Si–C_bond_that_stretches_most_ang", "gap_eV"], "rows": ["0.0 | 0.0 | 0.0 | 0.0 | 0.0 | 0.0 | 1.886 | 1.72", "1.0 | 3.55 | 1.1 | 0.5 | -0.2 | -0.2 | 1.889 | 1.66", "2.5 | 9.03 | 7.1 | 1.3 | -0.6 | -0.6 | 1.895 | 1.56", "5.0 | 18.5 | 28.8 | 2.8 | -1.0 | -1.0 | 1.905 | 1.42", "7.5 | 28.2 | 65.5 | 4.4 | -1.4 | -1.4 | 1.916 | 1.27", "10.0 | 38.0 | 117.1 | 6.2 | -1.7 | -1.7 | 1.929 | 1.12", "12.5 | 47.5 | 183.4 | 8.1 | -2.0 | -2.0 | 1.944 | 0.99", "15.0 | 56.7 | 263.9 | 10.2 | -2.1 | -2.1 | 1.959 | 0.85", "17.5 | 65.3 | 357.9 | 12.2 | -2.3 | -2.3 | 1.975 | 0.71", "20.0 | 73.2 | 464.5 | 14.6 | -2.3 | -2.3 | 1.993 | 0.58", "22.5 | 80.3 | 582.7 | 17.1 | -2.2 | -2.2 | 2.011 | 0.46", "25.0 | 86.4 | 711.4 | 19.9 | -2.1 | -2.1 | 2.031 | 0.34", "27.5 | 91.4 | 849.1 | 22.9 | -1.8 | -1.8 | 2.052 | 0.24", "30.0 | 95.3 | 994.7 | 26.0 | -1.5 | -1.5 | 2.074 | 0.13", "32.5 | 97.8 | 1146.2 | 29.2 | -1.3 | -1.3 | 2.096 | 0.0", "35.0 | 98.4 | 1300.6 | 31.7 | -1.2 | -1.2 | 2.115 | 0.0", "37.5 | 96.9 | 1454.8 | 34.7 | -1.0 | -1.0 | 2.136 | 0.0", "40.0 | 94.5 | 1605.2 | 36.1 | -1.4 | -1.4 | 2.151 | 0.0"]}, "tests_of_stability_r2SCAN": {"columns": ["strain_percent", "lowest_phonon", "stiffness_of_the_softest_long_wave_GPa"], "rows": ["30.0 | 5.38 THz at q = (0, 1, 0) | 22.4"]}, "path_PBEsol_strain_percent_and_stress_GPa": "0.0 0.03; 1.0 3.25; 2.5 8.28; 5.0 17.1; 7.5 26.1; 10.0 35.3; 12.5 44.4; 15.0 53.1; 17.5 61.4; 20.0 69.2; 22.5 76.1; 25.0 82.1; 27.5 87.1; 30.0 90.7; 32.5 92.2; 35.0 91.7; 37.5 89.7", "path_RPBE_strain_percent_and_stress_GPa": "0.0 0.0; 1.0 3.22; 2.5 8.19; 5.0 16.8; 7.5 25.6; 10.0 34.4; 12.5 43.0; 15.0 51.2; 17.5 58.9; 20.0 66.0; 22.5 72.2; 25.0 77.5; 27.5 81.7; 30.0 84.7; 32.5 86.1; 35.0 85.7; 37.5 84.1; 40.0 81.2", "at_the_highest_stress_r2SCAN": {"space_group": "I-4m2 (119)", "stresses_xx_yy_zz_yz_xz_xy_GPa_tension_positive": [-0.01, -0.01, 98.4, 0.0, 0.0, 0.0], "bonds_in_the_cell_with_their_lengths_unstrained_and_here_ang": ["4 Si–C: 1.89 to 2.12"], "structure": {"cell_ang": [[2.151, 2.151, 0.0], [0.0, 2.151, 2.94], [2.151, 0.0, 2.94]], "atoms_ang": ["Si 0.000 0.000 0.000", "C 1.076 1.076 1.470"]}}, "gaps_there_on_HSE06's_mesh_eV": {"HSE06": 0.14, "r2SCAN": 0.0}, "run_times": ["r²SCAN relaxation of the crystal, in VASP (2 atoms): 84 s on 16 vCPUs (Intel Xeon).", "r²SCAN relaxations along the path, in VASP (2 atoms): 761 s on 16 vCPUs (AMD EPYC).", "r²SCAN single point at the peak, and a trial of moments, in VASP (2 atoms): 135 s on 16 vCPUs (AMD EPYC).", "HSE06 single point at the peak, in VASP (2 atoms): 120 s on 32 vCPUs (AMD EPYC).", "r²SCAN single point at the peak, in VASP (2 atoms): 10 s on 16 vCPUs (Intel Xeon).", "r²SCAN phonons and stiffness of the unstrained crystal, in VASP (32 atoms): 985 s on 32 vCPUs (AMD EPYC).", "r²SCAN phonons and stiffness of the strained crystal, in VASP (32 atoms): 1,020 s on 32 vCPUs (AMD EPYC).", "PBEsol relaxation of the crystal, in VASP (2 atoms): 13 s on 16 vCPUs (AMD EPYC).", "PBEsol relaxations along the path, in VASP (2 atoms): 263 s on 16 vCPUs (AMD EPYC).", "RPBE relaxation of the crystal, in VASP (2 atoms): 18 s on 16 vCPUs (AMD EPYC).", "RPBE relaxations along the path, in VASP (2 atoms): 334 s on 16 vCPUs (AMD EPYC)."]}